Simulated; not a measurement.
{"subject": "Diffusion of Ag along the (10-11)[1-210] symmetric tilt boundary of Ru (hcp)", "series": ["Solutes and the host's own atoms diffusing along the (10-11)[1-210] symmetric tilt boundary of Ru (hcp), in which the moving element changes", "Diffusion of Ag along grain boundaries of Ru (hcp), in which the boundary changes", "Diffusion of Ag along the (10-11)[1-210] symmetric tilt boundary of metals, in which the host changes"], "method": "Plane-wave PAW r²SCAN, at a cutoff of 450 eV, with no spin–orbit coupling, zero-point energy, tunnelling or entropy. The periodic cell has 140 sites and one defect, 8.3 Å from its images. Its size is fixed, as are the atoms at its second boundary, 14.4 Å away. The perfect crystal's cell has 96 sites, and meshes that are about as dense. A learned potential proposed the defect's forms and the hops between them, some of several atoms at once, within about 4.5 Å of the boundary. An optimiser of ours then relaxed on r²SCAN's forces the forms that might be lowest, and the forms and saddles of the lowest routes, aiming at 0.03 eV/Å, on 6 k-points and with a Gaussian smearing of 0.25 eV. Those runs had no spin. It passed by those of the host's hops that the potential, corrected by the case's DFT results, put about 0.3 eV or more under their route's top. Hops in which atoms pass from site to site in a ring round the cell were left out. Each relaxed hop was traced from end to end, in steps that move no atom by more than about 1 Å, so a short one may have no points but its ends and its top. No frequencies were calculated. Each energy is a single point on 29 k-points, with a search for lower electronic states, extrapolated from a smearing of 0.15 eV. There the program solves a few k-points and interpolates to the rest, and the search's trials take a coarser mesh. The other methods are such single points on r²SCAN's deciding structures, on 29 k-points, scaled to their own volume of Ru: PBEsol (360 eV, lengths × 0.9954) and RPBE (360 eV, lengths × 1.0116). Lengths, charges and moments are r²SCAN's. A route is a chain of hops that carries Ag on without end, at least partly along the named direction, and its migration barrier is its highest point over that defect's lowest form. A guest and its vacancy or extra atom travel together, within about half the cell's width, so routes on which they part are left out. Each activation energy counts from the lowest state in its own cell, so where the boundary binds the mover it can have a higher one than the crystal and still carry more. An activation energy adds the cost of forming that defect from the lowest state of Ag in the same cell, with the host's atoms taken from or given to the perfect crystal.", "known_errors": "In random cases without a gap, a second search, twice as hard and on another potential, changed the easiest direction's value by 0.03 eV on average (2% of the mean value), and by over 0.1 eV in 4 of 32, and the other direction's by 0.02 eV on average (1% of the mean value), and by over 0.1 eV in 3 of 32. In tests, mostly of metals' grain boundaries, a new search in a cell of about twice the area changed the easiest direction's value by 0.15 eV on average (8% of the mean value), and by over 0.1 eV in 7 of 12, and the other direction's by 0.13 eV on average (6% of the mean value), and by over 0.1 eV in 3 of 11. One ordered boundary or interface at 0 K isn't a real one, which is more disordered and has many routes.", "lab_check": "This sort missed its lab check, of activation energies in metals. Differences between guests in one metal were off by 0.41 eV, or 148% of their measured size. Differences between metals' self-diffusion were off by 0.50 eV, or 54% of their measured size. Most guests' measurements are of the triple product, which includes segregation, and were compared with the route's top over the guest in the perfect crystal. The median of three of our higher-energy boundaries stood for a polycrystal. Each was taken in its easiest direction, though a real polycrystal needs the harder ones too.", "clean_boundary": {"method": "r²SCAN", "crystal": "hcp", "disorientation_deg": 57.59, "energy_J_m2": 0.591, "excess_volume_A": 0.06, "work_of_separation_J_m2": 5.73, "roomiest_hole_radius_A": 1.89, "roomiest_hole_radius_in_the_bulk_A": 1.89, "repeat_in_coincidence_cells": 1, "found_by": "A search of 1,969 trials on interatomic potentials, ranked by the learned PET-MAD, varied the grains' slide, the boundary's number of atoms and its repeat, at the crystal's composition. r²SCAN relaxed the lowest candidates, and this is the lowest of those that ended soundly, or the simplest that ties with it."}, "in_the_perfect_crystal": [{"defect": "Ag on a site", "searched": {"PET-MAD": {"starts": 5, "forms": 1}, "r²SCAN": {"forms": 1}}, "forms": [{"form": "A", "Ag": {"neighbours_A": {"Ru": [2.69, 2.7, 2.7, 2.7, 2.7, 2.7, 2.74, 2.74, 2.74, 2.74, 2.74, 2.74]}, "next_atom_beyond_those_A": 3.77, "Voronoi_volume_A3": 14.2, "from_the_nearest_Ru_site_A": 0.0, "Bader_charge_e": -0.12}, "over_the_lowest_form_eV": {"r²SCAN": 0.0}}], "lowest_form_over_the_lowest_state_of_Ag_here_eV": {"r²SCAN": 0.0, "PBEsol": 0.0, "RPBE": 0.0}}, {"defect": "Ag in place of Ru, with one Ru vacancy", "searched": {"PET-MAD": {"starts": 40, "forms": 11, "paths": 35}, "r²SCAN": {"forms": 4, "paths": 3, "further_tops_looked_at": 1}}, "forms": [{"form": "A", "Ag": {"neighbours_A": {"Ru": [2.65, 2.66, 2.69, 2.69, 2.72, 2.74, 2.74, 2.76, 2.77, 2.78, 2.78]}, "next_atom_beyond_those_A": 3.7, "Voronoi_volume_A3": 15.6, "from_the_nearest_Ru_site_A": 0.11, "Bader_charge_e": -0.11}, "emptiest_Ru_site_before_it_was_emptied": {"neighbours_A": {"Ru": [2.64, 2.64, 2.64, 2.64, 2.64, 2.64, 2.7, 2.7, 2.7, 2.7, 2.7, 2.7]}, "next_atom_beyond_those_A": 3.78, "Voronoi_volume_A3": 13.5}, "nearest_atom_to_that_site_now_A": 2.54, "Ag_to_that_A": 2.54, "over_the_lowest_form_eV": {"r²SCAN": 0.0}}, {"form": "B", "Ag": {"neighbours_A": {"Ru": [2.67, 2.67, 2.69, 2.69, 2.7, 2.71, 2.73, 2.73, 2.77, 2.78, 2.86]}, "next_atom_beyond_those_A": 3.69, "Voronoi_volume_A3": 15.5, "from_the_nearest_Ru_site_A": 0.09, "Bader_charge_e": -0.12}, "emptiest_Ru_site_before_it_was_emptied": {"neighbours_A": {"Ru": [2.64, 2.64, 2.64, 2.64, 2.64, 2.64, 2.7, 2.7, 2.7, 2.7, 2.7, 2.7]}, "next_atom_beyond_those_A": 3.78, "Voronoi_volume_A3": 13.5}, "nearest_atom_to_that_site_now_A": 2.61, "Ag_to_that_A": 2.61, "over_the_lowest_form_eV": {"r²SCAN": 0.02}}, {"form": "C", "Ag": {"neighbours_A": {"Ru": [2.69, 2.69, 2.7, 2.7, 2.7, 2.7, 2.74, 2.74, 2.74, 2.74, 2.75, 2.75]}, "next_atom_beyond_those_A": 3.77, "Voronoi_volume_A3": 14.2, "from_the_nearest_Ru_site_A": 0.0, "Bader_charge_e": -0.11}, "emptiest_Ru_site_before_it_was_emptied": {"neighbours_A": {"Ru": [2.64, 2.64, 2.64, 2.64, 2.64, 2.64, 2.7, 2.7, 2.7, 2.7, 2.7, 2.7]}, "next_atom_beyond_those_A": 3.78, "Voronoi_volume_A3": 13.5}, "nearest_atom_to_that_site_now_A": 2.61, "Ag_to_that_A": 4.68, "over_the_lowest_form_eV": {"r²SCAN": 0.35}}], "lowest_form_over_the_lowest_state_of_Ag_here_eV": {"r²SCAN": 2.43, "PBEsol": 2.66, "RPBE": 2.27}, "main_hops": [{"hop": 1, "between_forms": ["B", "B"], "atoms_that_move_A": [["Ag", 2.52]], "Ag_at_the_top": {"neighbours_A": {"Ru": [2.46, 2.51, 2.51, 2.6, 2.87, 2.87, 2.88, 2.88]}, "next_atom_beyond_those_A": 3.48, "Voronoi_volume_A3": 17.5, "Bader_charge_e": -0.04}, "top_over_its_two_ends_eV": {"r²SCAN": [1.4, 1.4]}, "top_over_the_lowest_form_eV": {"r²SCAN": 1.42}}, {"hop": 2, "between_forms": ["B", "B"], "atoms_that_move_A": [["Ru", 2.76]], "Ru_at_the_top": {"neighbours_A": {"Ru": [2.35, 2.47, 2.47, 2.79, 2.8, 2.8, 2.8], "Ag": [2.6]}, "next_atom_beyond_those_A": 3.45, "Voronoi_volume_A3": 16.8, "Bader_charge_e": 0.1}, "top_over_its_two_ends_eV": {"r²SCAN": [2.23, 2.23]}, "top_over_the_lowest_form_eV": {"r²SCAN": 2.25}}, {"hop": 3, "between_forms": ["B", "C"], "atoms_that_move_A": [["Ru", 2.63]], "Ru_at_the_top": {"neighbours_A": {"Ru": [2.4, 2.44, 2.44, 2.54, 2.8, 2.8, 2.83, 2.83]}, "next_atom_beyond_those_A": 3.46, "Voronoi_volume_A3": 16.8, "Bader_charge_e": 0.08}, "top_over_its_two_ends_eV": {"r²SCAN": [2.34, 2.01]}, "top_over_the_lowest_form_eV": {"r²SCAN": 2.36}}], "lowest_route_in_any_direction": {"hops_in_a_repeat": 5, "repeat_A": 2.7, "highest_hop": 3, "migration_barrier_eV": {"r²SCAN": 2.36, "PBEsol": 2.45, "RPBE": 2.17}}}, {"defect": "Ag as an interstitial, or on a site beside an interstitial Ru atom", "not_calculated": "The learned potential put this defect's forms, and any routes that it found, over 1 eV above another's."}], "at_the_boundary": [{"defect": "Ag on a site", "searched": {"PET-MAD": {"starts": 22, "forms": 6}, "r²SCAN": {"forms": 1}}, "forms": [{"form": "A", "Ag": {"height_A": 0.0, "neighbours_A": {"Ru": [2.65, 2.66, 2.66, 2.76, 2.76, 2.79, 2.79, 2.79, 2.79, 2.92, 2.92, 2.92, 2.92]}, "next_atom_beyond_those_A": 3.73, "Voronoi_volume_A3": 14.9, "from_the_nearest_Ru_site_A": 0.01, "Bader_charge_e": -0.09}, "over_the_lowest_form_eV": {"r²SCAN": 0.0}}], "lowest_form_over_the_lowest_state_of_Ag_here_eV": {"r²SCAN": 0.0, "PBEsol": 0.0, "RPBE": 0.0}}, {"defect": "Ag in place of Ru, with one Ru vacancy", "searched": {"PET-MAD": {"starts": 134, "forms": 108, "paths": 290}, "r²SCAN": {"forms": 13, "paths": 10, "further_tops_looked_at": 7}}, "forms": [{"form": "A", "Ag": {"height_A": 2.0, "neighbours_A": {"Ru": [2.69, 2.69, 2.69, 2.74, 2.74, 2.79, 2.79, 2.85, 2.85, 2.88, 2.88]}, "next_atom_beyond_those_A": 3.49, "Voronoi_volume_A3": 16.5, "from_the_nearest_Ru_site_A": 0.28, "Bader_charge_e": -0.08}, "emptiest_Ru_site_before_it_was_emptied": {"height_A": 0.0, "neighbours_A": {"Ru": [2.53, 2.53, 2.61, 2.61, 2.61, 2.61, 2.62, 2.62, 2.62, 2.7, 2.7]}, "next_atom_beyond_those_A": 3.7, "Voronoi_volume_A3": 13.0}, "nearest_atom_to_that_site_now_A": 2.25, "Ag_to_that_A": 2.25, "over_the_lowest_form_eV": {"r²SCAN": 0.0}}, {"form": "B", "Ag": {"height_A": 2.25, "neighbours_A": {"Ru": [2.56, 2.66, 2.67, 2.68, 2.75, 2.75, 2.75, 2.75, 2.76, 2.77, 2.93, 2.93]}, "next_atom_beyond_those_A": 3.68, "Voronoi_volume_A3": 14.6, "from_the_nearest_Ru_site_A": 0.04, "Bader_charge_e": -0.12}, "emptiest_Ru_site_before_it_was_emptied": {"height_A": 0.0, "neighbours_A": {"Ru": [2.53, 2.53, 2.61, 2.61, 2.61, 2.61, 2.62, 2.62, 2.62, 2.7, 2.7]}, "next_atom_beyond_those_A": 3.7, "Voronoi_volume_A3": 13.0}, "nearest_atom_to_that_site_now_A": 2.4, "Ag_to_that_A": 3.69, "over_the_lowest_form_eV": {"r²SCAN": 0.59}}, {"form": "C", "Ag": {"height_A": 2.26, "neighbours_A": {"Ru": [2.55, 2.65, 2.66, 2.7, 2.72, 2.73, 2.82, 2.86, 2.88, 2.9, 2.99]}, "next_atom_beyond_those_A": 3.49, "Voronoi_volume_A3": 16.2, "from_the_nearest_Ru_site_A": 0.15, "Bader_charge_e": -0.09}, "emptiest_Ru_site_before_it_was_emptied": {"height_A": 2.28, "neighbours_A": {"Ru": [2.53, 2.61, 2.63, 2.63, 2.68, 2.68, 2.68, 2.68, 2.7, 2.7, 2.89, 2.89]}, "next_atom_beyond_those_A": 3.7, "Voronoi_volume_A3": 13.7}, "nearest_atom_to_that_site_now_A": 2.41, "Ag_to_that_A": 2.56, "over_the_lowest_form_eV": {"r²SCAN": 0.79}}, {"form": "D", "Ag": {"height_A": 0.04, "neighbours_A": {"Ru": [2.63, 2.65, 2.66, 2.75, 2.77, 2.77, 2.79, 2.81, 2.82, 2.9, 2.91, 2.93]}, "next_atom_beyond_those_A": 3.72, "Voronoi_volume_A3": 15.6, "from_the_nearest_Ru_site_A": 0.04, "Bader_charge_e": -0.12}, "emptiest_Ru_site_before_it_was_emptied": {"height_A": 2.28, "neighbours_A": {"Ru": [2.53, 2.61, 2.63, 2.63, 2.68, 2.68, 2.68, 2.68, 2.7, 2.7, 2.89, 2.89]}, "next_atom_beyond_those_A": 3.7, "Voronoi_volume_A3": 13.7}, "nearest_atom_to_that_site_now_A": 2.45, "Ag_to_that_A": 2.85, "over_the_lowest_form_eV": {"r²SCAN": 0.79}}, {"form": "E", "Ag": {"height_A": 2.21, "neighbours_A": {"Ru": [2.56, 2.65, 2.68, 2.7, 2.73, 2.75, 2.77, 2.78, 2.8, 2.8, 2.89]}, "next_atom_beyond_those_A": 3.62, "Voronoi_volume_A3": 15.6, "from_the_nearest_Ru_site_A": 0.09, "Bader_charge_e": -0.11}, "emptiest_Ru_site_before_it_was_emptied": {"height_A": 0.0, "neighbours_A": {"Ru": [2.62, 2.62, 2.62, 2.7, 2.7, 2.72, 2.72, 2.72, 2.72, 2.89, 2.89, 2.89, 2.89]}, "next_atom_beyond_those_A": 3.77, "Voronoi_volume_A3": 14.1}, "nearest_atom_to_that_site_now_A": 2.54, "Ag_to_that_A": 2.81, "over_the_lowest_form_eV": {"r²SCAN": 1.17}}], "lowest_form_over_the_lowest_state_of_Ag_here_eV": {"r²SCAN": 1.46, "PBEsol": 1.64, "RPBE": 1.38}, "main_hops": [{"hop": 1, "between_forms": ["C", "C"], "atoms_that_move_A": [["Ag", 2.41]], "Ag_at_the_top": {"height_A": 2.08, "neighbours_A": {"Ru": [2.51, 2.59, 2.6, 2.65, 2.69, 2.7, 2.79, 2.81]}, "next_atom_beyond_those_A": 3.5, "Voronoi_volume_A3": 17.6, "Bader_charge_e": -0.07}, "top_over_its_two_ends_eV": {"r²SCAN": [0.52, 0.52]}, "top_over_the_lowest_form_eV": {"r²SCAN": 1.31}}, {"hop": 2, "between_forms": ["B", "C"], "atoms_that_move_A": [["Ru", 2.29]], "Ru_at_the_top": {"height_A": 1.01, "neighbours_A": {"Ru": [2.5, 2.51, 2.55, 2.57, 2.78, 2.9, 2.94, 2.99], "Ag": [2.98]}, "next_atom_beyond_those_A": 3.2, "Voronoi_volume_A3": 16.9, "Bader_charge_e": 0.04, "moment_muB": 0.56}, "top_over_its_two_ends_eV": {"r²SCAN": [1.58, 1.38]}, "top_over_the_lowest_form_eV": {"r²SCAN": 2.17}}, {"hop": 3, "between_forms": ["D", "E"], "atoms_that_move_A": [["Ag", 2.77]], "Ag_at_the_top": {"height_A": 1.33, "neighbours_A": {"Ru": [2.46, 2.46, 2.49, 2.68, 2.86, 2.87, 2.87, 3.0]}, "next_atom_beyond_those_A": 3.39, "Voronoi_volume_A3": 18.0, "Bader_charge_e": -0.04}, "top_over_its_two_ends_eV": {"r²SCAN": [1.74, 1.36]}, "top_over_the_lowest_form_eV": {"r²SCAN": 2.53}}, {"hop": 4, "between_forms": ["B", "E"], "atoms_that_move_A": [["Ru", 2.52]], "Ru_at_the_top": {"height_A": 0.02, "neighbours_A": {"Ru": [2.38, 2.45, 2.47, 2.53, 2.85, 2.87, 2.95], "Ag": [2.93]}, "next_atom_beyond_those_A": 3.37, "Voronoi_volume_A3": 17.2, "Bader_charge_e": 0.08}, "top_over_its_two_ends_eV": {"r²SCAN": [2.2, 1.62]}, "top_over_the_lowest_form_eV": {"r²SCAN": 2.79}}], "lowest_route_along_[1-210]": {"hops_in_a_repeat": 5, "repeat_A": {"[1-210]": 2.7, "[10-1-2]": 0.0}, "highest_hop": 2, "migration_barrier_eV": {"r²SCAN": 2.17, "PBEsol": 2.22, "RPBE": 2.0}}, "lowest_route_along_[10-1-2]": {"hops_in_a_repeat": 13, "repeat_A": {"[1-210]": 1.35, "[10-1-2]": 4.86}, "highest_hop": 4, "migration_barrier_eV": {"r²SCAN": 2.79, "PBEsol": 2.88, "RPBE": 2.59}}}, {"defect": "Ag as an interstitial, or on a site beside an interstitial Ru atom", "not_calculated": "The learned potential put this defect's forms, and any routes that it found, over 1 eV above another's."}], "result": {"in the perfect crystal": {"carried_in_r²SCAN_by": "Ag in place of Ru, with one Ru vacancy", "activation_energy_eV": {"r²SCAN": 4.79, "PBEsol": 5.11, "RPBE": 4.45}}, "along [1-210]": {"carried_in_r²SCAN_by": "Ag in place of Ru, with one Ru vacancy", "activation_energy_eV": {"r²SCAN": 3.64, "PBEsol": 3.86, "RPBE": 3.38}}, "along [10-1-2]": {"carried_in_r²SCAN_by": "Ag in place of Ru, with one Ru vacancy", "activation_energy_eV": {"r²SCAN": 4.25, "PBEsol": 4.52, "RPBE": 3.97}}, "easiest_top_over_the_lowest_state_in_the_perfect_crystal_eV": {"r²SCAN": 3.32, "PBEsol": 3.56, "RPBE": 3.07}, "easiest_direction_less_the_perfect_crystal_eV": {"r²SCAN": -1.16, "PBEsol": -1.25, "RPBE": -1.06}, "with_the_segregation_energy_counted": {"about": "That difference plus the segregation energy is the change in the activation energy of the flux of Ag, while it's dilute and in equilibrium with the perfect crystal. A strongly bound one soon fills its sites, and then gains less.", "easiest_direction_less_the_perfect_crystal_eV": {"r²SCAN": -1.47, "PBEsol": -1.54, "RPBE": -1.37}, "agreement": "The methods agree on the sign. In r²SCAN, PBEsol and RPBE that flux has a lower activation energy along the boundary. They span 0.17 eV, or 11% of the largest."}, "log10_rates": {"about": "The common logarithm of (kT/h) exp(−E/kT), per second, with that activation energy as E. The prefactor is assumed, and entropies and correlation are left out, so it may be off by a few powers of ten.", "at_100_C": {"easiest direction": {"r²SCAN": -36.3, "PBEsol": -39.2, "RPBE": -32.8, "spread": 6.4}, "perfect crystal": {"r²SCAN": -51.8, "PBEsol": -56.1, "RPBE": -47.2, "spread": 8.9}}, "at_400_C": {"easiest direction": {"r²SCAN": -14.1, "PBEsol": -15.8, "RPBE": -12.2, "spread": 3.6}, "perfect crystal": {"r²SCAN": -22.7, "PBEsol": -25.1, "RPBE": -20.2, "spread": 4.9}}}}, "structures": {"of": "Ag in place of Ru, with one Ru vacancy, at the boundary, relaxed in r²SCAN", "cell_A": [[6.7603, -4.8633, 0.0], [6.7603, 4.8633, 0.0], [0.0, 0.0, 28.8611]], "boundary_at_z_A": 14.43, "symbols": "Ru Ru Ru Ru Ru Ru Ru Ru Ru Ru Ru Ru Ru Ru Ru Ru Ru Ru Ru Ru Ru Ru Ru Ru Ru Ru Ru Ru Ru Ru Ru Ru Ru Ru Ru Ru Ru Ru Ru Ru Ru Ru Ru Ru Ru Ru Ru Ru Ru Ru Ru Ru Ru Ru Ru Ru Ru Ru Ru Ru Ru Ru Ru Ru Ru Ru Ru Ru Ru Ru Ru Ru Ru Ru Ru Ru Ru Ru Ru Ru Ru Ru Ru Ru Ru Ru Ru Ru Ru Ru Ru Ru Ru Ru Ru Ru Ru Ru Ru Ru Ru Ru Ru Ru Ru Ru Ru Ru Ru Ru Ru Ru Ru Ru Ru Ru Ru Ru Ru Ru Ru Ru Ru Ru Ru Ru Ru Ru Ru Ru Ru Ru Ru Ru Ru Ru Ru Ru Ag", "lowest_form_A": [[2.03, 2.2, 0.0], [0.68, 4.43, 0.0], [0.68, 0.77, 1.88], [0.68, 0.77, 26.98], [4.73, 2.2, 0.0], [3.38, 4.43, 0.0], [3.38, 0.77, 1.88], [3.38, 0.77, 26.98], [7.44, 2.2, 0.0], [6.08, 4.43, 0.0], [6.08, 0.77, 1.88], [6.08, 0.77, 26.98], [10.14, 2.2, 0.0], [8.79, 4.43, 0.0], [8.79, 0.77, 1.88], [8.79, 0.77, 26.98], [12.84, 2.2, 0.0], [11.49, 4.43, 0.0], [11.49, 0.77, 1.88], [11.49, 0.77, 26.98], [0.67, 3.34, 2.28], [2.03, 1.85, 3.98], [-0.68, 4.47, 4.3], [0.67, 2.98, 6.03], [2.03, 0.74, 6.37], [-0.68, 4.11, 8.07], [0.67, 1.86, 8.43], [2.03, 0.37, 10.13], [-0.68, 3.01, 10.45], [0.67, 4.14, 12.55], [-0.66, 2.69, 14.54], [0.67, 4.09, 16.32], [0.67, 1.5, 16.6], [-0.67, 2.98, 18.39], [2.02, 0.38, 18.72], [0.67, 1.86, 20.43], [-0.68, 4.11, 20.78], [2.03, 0.75, 22.49], [0.67, 2.99, 22.84], [-0.68, 4.47, 24.56], [2.03, 1.86, 24.88], [0.67, 3.34, 26.58], [3.38, 3.35, 2.28], [4.73, 1.85, 3.98], [2.03, 4.47, 4.3], [3.38, 2.98, 6.02], [4.73, 0.74, 6.37], [2.03, 4.1, 8.07], [3.38, 1.87, 8.42], [4.72, 0.38, 10.14], [2.02, 3.01, 10.45], [3.4, 1.48, 12.16], [3.36, 4.06, 12.55], [2.0, 2.69, 14.54], [3.35, 0.42, 14.42], [3.38, 4.1, 16.32], [3.36, 1.5, 16.69], [2.01, 2.98, 18.38], [4.73, 0.38, 18.72], [3.38, 1.87, 20.43], [2.03, 4.11, 20.78], [4.73, 0.74, 22.49], [3.38, 2.99, 22.84], [2.03, 4.47, 24.56], [4.73, 1.86, 24.88], [3.38, 3.34, 26.58], [6.08, 3.34, 2.28], [7.44, 1.86, 3.98], [4.73, 4.47, 4.3], [6.08, 2.98, 6.02], [7.43, 0.73, 6.38], [4.74, 4.12, 8.1], [6.08, 1.86, 8.42], [7.43, 0.36, 10.14], [4.75, 2.99, 10.49], [6.07, 1.48, 12.16], [6.07, 4.0, 12.57], [4.73, 2.67, 14.44], [6.05, 0.42, 14.44], [6.09, 4.1, 16.3], [6.08, 1.52, 16.71], [4.74, 3.01, 18.37], [7.43, 0.38, 18.72], [6.08, 1.87, 20.44], [4.73, 4.11, 20.77], [7.43, 0.74, 22.49], [6.08, 2.99, 22.84], [4.73, 4.47, 24.56], [7.44, 1.86, 24.88], [6.08, 3.34, 26.58], [8.79, 3.34, 2.28], [10.14, 1.85, 3.98], [7.44, 4.47, 4.3], [8.79, 2.98, 6.02], [10.14, 0.74, 6.37], [7.44, 4.1, 8.07], [8.78, 1.86, 8.42], [10.14, 0.38, 10.14], [7.43, 3.0, 10.47], [8.8, 1.48, 12.16], [8.79, 4.0, 12.58], [7.43, 2.66, 14.43], [8.81, 0.42, 14.44], [8.77, 4.1, 16.3], [8.78, 1.52, 16.71], [7.43, 3.0, 18.4], [10.13, 0.38, 18.72], [8.78, 1.87, 20.44], [7.43, 4.12, 20.79], [10.14, 0.74, 22.49], [8.79, 2.99, 22.84], [7.44, 4.48, 24.56], [10.14, 1.86, 24.88], [8.79, 3.34, 26.58], [11.49, 3.34, 2.28], [12.84, 1.85, 3.98], [10.14, 4.47, 4.3], [11.49, 2.98, 6.02], [12.84, 0.74, 6.37], [10.13, 4.12, 8.1], [11.49, 1.87, 8.42], [12.84, 0.37, 10.13], [10.12, 2.99, 10.49], [11.47, 1.48, 12.16], [11.5, 4.06, 12.55], [10.14, 2.67, 14.44], [11.52, 0.42, 14.42], [11.48, 4.1, 16.32], [11.5, 1.5, 16.7], [10.12, 3.01, 18.37], [12.84, 0.38, 18.72], [11.49, 1.87, 20.43], [10.14, 4.11, 20.77], [12.84, 0.74, 22.49], [11.49, 2.99, 22.84], [10.14, 4.47, 24.56], [12.84, 1.86, 24.88], [11.49, 3.34, 26.58], [0.67, 1.45, 12.43]], "top_of_the_easiest_route_A": [[2.03, 2.2, 0.0], [0.68, 4.43, 0.0], [0.68, 0.77, 1.88], [0.68, 0.77, 26.98], [4.73, 2.2, 0.0], [3.38, 4.43, 0.0], [3.38, 0.77, 1.88], [3.38, 0.77, 26.98], [7.44, 2.2, 0.0], [6.08, 4.43, 0.0], [6.08, 0.77, 1.88], [6.08, 0.77, 26.98], [10.14, 2.2, 0.0], [8.79, 4.43, 0.0], [8.79, 0.77, 1.88], [8.79, 0.77, 26.98], [12.84, 2.2, 0.0], [11.49, 4.43, 0.0], [11.49, 0.77, 1.88], [11.49, 0.77, 26.98], [0.67, 3.34, 2.28], [2.03, 1.85, 3.97], [-0.68, 4.46, 4.3], [0.67, 2.97, 6.02], [2.02, 0.74, 6.36], [-0.7, 4.1, 8.09], [0.67, 1.85, 8.41], [2.05, 0.33, 10.08], [-0.7, 2.99, 10.44], [0.66, 4.17, 12.55], [-0.67, 2.69, 14.54], [0.75, 0.4, 14.45], [0.66, 4.15, 16.35], [0.69, 1.54, 16.71], [-0.7, 3.04, 18.39], [2.04, 0.4, 18.73], [0.68, 1.89, 20.44], [-0.68, 4.13, 20.78], [2.02, 0.76, 22.5], [0.68, 3.0, 22.84], [-0.68, 4.48, 24.56], [2.03, 1.86, 24.88], [0.67, 3.35, 26.58], [3.38, 3.34, 2.28], [4.73, 1.85, 3.97], [2.02, 4.46, 4.3], [3.38, 2.97, 6.02], [4.73, 0.73, 6.36], [2.02, 4.09, 8.06], [3.38, 1.85, 8.42], [4.72, 0.35, 10.13], [2.07, 3.02, 10.39], [3.45, 0.98, 13.42], [3.35, 3.86, 12.59], [2.01, 2.77, 14.59], [3.39, 4.13, 16.34], [3.38, 1.51, 16.58], [2.04, 3.0, 18.39], [4.72, 0.4, 18.73], [3.38, 1.88, 20.44], [2.03, 4.13, 20.79], [4.73, 0.76, 22.5], [3.38, 3.0, 22.84], [2.03, 4.48, 24.56], [4.73, 1.86, 24.88], [3.38, 3.35, 26.58], [6.08, 3.34, 2.28], [7.44, 1.85, 3.98], [4.73, 4.46, 4.3], [6.08, 2.98, 6.02], [7.43, 0.72, 6.37], [4.74, 4.1, 8.09], [6.08, 1.85, 8.42], [7.43, 0.36, 10.14], [4.69, 2.96, 10.48], [6.01, 1.47, 12.16], [6.08, 4.01, 12.58], [4.76, 2.79, 14.55], [5.99, 0.42, 14.42], [6.11, 4.16, 16.34], [6.07, 1.54, 16.7], [4.72, 3.0, 18.39], [7.44, 0.41, 18.73], [6.08, 1.89, 20.44], [4.73, 4.13, 20.79], [7.44, 0.76, 22.49], [6.08, 3.0, 22.84], [4.73, 4.48, 24.56], [7.44, 1.86, 24.88], [6.08, 3.35, 26.58], [8.79, 3.34, 2.28], [10.14, 1.85, 3.98], [7.44, 4.46, 4.3], [8.79, 2.97, 6.02], [10.14, 0.72, 6.37], [7.45, 4.09, 8.1], [8.79, 1.84, 8.42], [10.15, 0.34, 10.15], [7.44, 2.97, 10.48], [8.8, 1.44, 12.14], [8.75, 3.94, 12.56], [7.42, 2.66, 14.46], [8.79, 0.45, 14.43], [8.78, 4.12, 16.33], [8.79, 1.54, 16.72], [7.45, 3.04, 18.39], [10.14, 0.4, 18.74], [8.79, 1.89, 20.45], [7.44, 4.13, 20.78], [10.14, 0.76, 22.49], [8.79, 3.0, 22.85], [7.44, 4.48, 24.56], [10.14, 1.86, 24.88], [8.79, 3.35, 26.58], [11.49, 3.34, 2.28], [12.84, 1.85, 3.98], [10.14, 4.46, 4.3], [11.5, 2.97, 6.01], [12.84, 0.73, 6.36], [10.13, 4.09, 8.07], [11.48, 1.85, 8.41], [12.82, 0.33, 10.11], [10.14, 2.98, 10.46], [11.46, 1.42, 12.13], [11.56, 3.92, 12.54], [10.14, 2.71, 14.42], [11.5, 0.45, 14.41], [11.48, 4.11, 16.33], [11.49, 1.54, 16.7], [10.14, 3.02, 18.41], [12.84, 0.41, 18.74], [11.49, 1.89, 20.45], [10.14, 4.13, 20.8], [12.84, 0.76, 22.49], [11.49, 3.0, 22.85], [10.14, 4.48, 24.56], [12.84, 1.86, 24.88], [11.49, 3.35, 26.58], [0.8, 1.53, 12.17]]}, "run_times": ["search for forms and paths on the learned potential PET-MAD, 13 runs (95 to 140 atoms): 2 to 2,377 s each on 8 vCPUs (AMD EPYC, Intel Xeon).", "search for forms and paths on the learned potential PET-MAD, 2 runs (139 to 141 atoms): 587 to 5,332 s each on 16 vCPUs (Intel Xeon).", "force constants on the learned potential PET-MAD, from which DFT's optimiser starts, 8 runs (139 to 140 atoms): 34 to 300 s each on 8 vCPUs (AMD EPYC, Intel Xeon).", "r²SCAN relaxations of forms, paths and saddles in the DFT code, 9 runs (139 to 140 atoms): 12 to 98 s each on one H100.", "r²SCAN single point, with a search for lower electronic states, in the DFT code, 10 runs (139 to 140 atoms): 49 to 69 s each on one H100.", "PBEsol stresses of the perfect crystal, for its lattice, in the DFT code (2 atoms): 13 s on 16 vCPUs (AMD EPYC).", "PBEsol single point, with a search for lower electronic states, in the DFT code, 4 runs (139 to 140 atoms): 22 to 29 s each on one H100.", "RPBE stresses of the perfect crystal, for its lattice, in the DFT code (2 atoms): 13 s on 16 vCPUs (AMD EPYC).", "RPBE single point, with a search for lower electronic states, in the DFT code, 4 runs (139 to 140 atoms): 23 to 30 s each on one H100.", "r²SCAN single point, with a search for lower electronic states, in the DFT code (140 atoms): 725 s on 16 vCPUs (AMD EPYC).", "PBEsol single point, with a search for lower electronic states, in the DFT code (140 atoms): 348 s on 16 vCPUs (AMD EPYC).", "RPBE single point, with a search for lower electronic states, in the DFT code (140 atoms): 343 s on 16 vCPUs (AMD EPYC).", "r²SCAN relaxations of forms, paths and saddles in the DFT code, 7 runs (95 to 96 atoms): 186 to 672 s each on 8 vCPUs (AMD EPYC 9755).", "r²SCAN single point, with a search for lower electronic states, in the DFT code, 8 runs (95 to 96 atoms): 676 to 1,544 s each on 8 vCPUs (AMD EPYC, AMD EPYC 9755, Intel Xeon).", "PBEsol single point, with a search for lower electronic states, in the DFT code, 5 runs (95 to 96 atoms): 238 to 544 s each on 8 vCPUs (AMD EPYC, AMD EPYC 9755).", "RPBE single point, with a search for lower electronic states, in the DFT code, 5 runs (95 to 96 atoms): 251 to 894 s each on 8 vCPUs (AMD EPYC, AMD EPYC 9755, Intel Xeon)."]}